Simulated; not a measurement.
{"reaction": "MoI4 + CH4 → MoH(CH3)I4", "what": "Oxidative addition in the gas: the metal inserts into the C–H bond of CH4.", "about": "One reaction of two uncharged molecules in the gas. The first is a precursor for atomic layer or chemical vapour deposition, a fragment of one or the product of its earlier exchanges, and the other a co-reactant, etchant, by-product or radical that it may meet. Such reactions run where doses overlap, and are only analogues of those on a surface. The reaction was listed by rule, so the same pair may react faster in another way, and its molecules may never have been made. Each is taken as a monomer, though some, such as BH3 and many of Al's, dimerise. Formulas show which atoms are joined, and no multiple bonds.", "method": {"program": "PySCF 2.15.1, in Gaussian basis sets with density fitting. Elements beyond Kr have scalar-relativistic core potentials, and lighter ones no relativity.", "search": "The learned potential OrbMol-v2 searched each molecule's shapes, conformers and spins. It sought the path from random guesses with the bonds half made, and by drawing the free molecules together, and followed each saddle down on both sides. Isomers of one complex are taken to interconvert freely.", "structures": "The lowest few forms of each molecule and the lowest path's saddles were relaxed in ωB97X-D3(BJ), in def2-TZVP with def2-SVP on C and H. So were that path's intermediates, and the reactants' complex and the deepest one where the potential binds them by over 34 kJ/mol, in one whole spin. That functional also gave the harmonic vibrations (by finite differences), the dipoles, the Mayer bond orders and the Hirshfeld charges, whose free atoms are spherical, spin-restricted Hartree–Fock ones.", "energies": "Single points on those structures in def2-TZVPD, with no counterpoise correction. ωB97M-V is the main method, and each molecule has the spin that is lowest in it. Open shells are unrestricted, and so is a singlet saddle, pair's complex or molecule with a partly filled d shell, where ωB97X-D3(BJ) finds that lower. Those states were tested for stability only in that functional, from which the others start. The d⁰ molecules of Cr, Ru and Os were tested too, unless a doubt says otherwise, but are taken as open shells only where all four functionals prefer that by 8 kJ/mol or more, since exact exchange favours it. Other singlet molecules are restricted and untested. r²SCAN has no exact exchange, and usually puts barriers too low. Spin–orbit coupling is left out, but for the levels of free O, OH and halogen atoms, which are from separate first-order PBE0 runs in our DFT code.", "CCSD(T)": "On restricted Hartree–Fock orbitals with a frozen core, in def2-TZVPP, plus MP2's change on going to def2-QZVPP. It isn't extrapolated to a complete basis. Transition metals' outer s and p shells, and the d shells of Ga to Br and In to I, are correlated in these valence bases with no counterpoise correction, which overbinds their saddles and complexes (by up to 26 kJ/mol, or 39%, in a few tests in MP2).", "thermal_terms": "Ideal gases at 1 bar, of rigid rotors with unscaled harmonic vibrations, each in one conformer. The entropy of modes under about 100 cm⁻¹ is damped by Grimme's formula. All the methods share these terms.", "rates": "Transition-state theory from the free reactants over each saddle, with Eckart's tunnelling. That is in series with their meeting, as hard spheres 5 Å across, and with the products' parting, by detailed balance with such a meeting (or for a single product, with its falling apart at kT/h). They're forward rates, in the limit of high pressure, with any complex in a steady state. An error of 10 kJ/mol changes one eightfold at 300 °C. The shared entropies' error can be tenfold too, and isn't in the spread."}, "known_errors": ["Against measurements on small molecules, ωB97M-V missed three of our five marks. Its reaction enthalpies are off by 7 kJ/mol on average (8%) in 27 cases with no transition metal, which passed, and by 20 (24%) in 14 with one, which missed. Its 16 rates of abstraction are off threefold on average, which passed. Its 12 other rates are off twentyfold, and their changes between like cases by 106%, which missed. The worst are its only two of transition metals: Ti(NMe2)4 with NH3 is ten million times too slow, for no known reason, and Fe(CO)4 with H2, which changes spin, 20,000 times too fast. Its 20 activation energies are off by 7 kJ/mol (42%), which missed. In that order CCSD(T), which lacks that Ti case, is off by 6%, 16%, elevenfold, eightfold and 21%. Four more cases have no calculated rate. Nearly all the rates are of silanes and germanes, and none is of Mo, W, Ru, Rh or Ir, nor of an exchange between centres, a silylation, an addition to an oxo or a transfer of O.", "In 47 random cases with a rate, most of them small, a separate search from other random starts gave one over ten times higher in 1 (2%), by 300,000 times, and over ten times lower in 2.", "DFT refines only the potential's lowest saddle for a stage, unless that fails. "], "molecules": {"MoI4": {"spin": "triplet", "other_spins_over_it_kJ_mol": {"singlet, as one determinant that mixes spins (⟨S²⟩ is 1.01 in ωB97M-V), so the pure spin's gap can be twice this": {"ωB97M-V": 33.4, "PW6B95-D3(BJ)": 30.6, "PBE0-D3(BJ)": 33.5, "r²SCAN-D4": 39.8}}, "charges_e": ["Mo +0.34"], "dipole_D": 0.0, "symmetry_number": 12}, "CH4": {"spin": "singlet", "reacting_bonds": ["C–H 1.10 Å, order 1.00"], "dipole_D": 0.0, "symmetry_number": 12}, "MoH(CH3)I4": {"spin": "singlet", "reacting_bonds": ["Mo–C 2.16 Å, order 1.05", "Mo–H 1.62 Å, order 0.80"], "charges_e": ["Mo +0.42"], "dipole_D": 1.74, "symmetry_number": 1}}, "the_parted_bond_in_the_product": "C–H 2.06 Å, order 0.00", "reaction_enthalpy_at_298_K_kJ_mol": {"ωB97M-V": 213.4, "PW6B95-D3(BJ)": 195.6, "PBE0-D3(BJ)": 191.1, "r²SCAN-D4": 186.9, "CCSD(T)": 176.8, "range": "36.6 kJ/mol, 19% of their mean size", "signs": "agree"}, "of_which_zero_point_kJ_mol": 2.2, "reaction_entropy_at_298_K_J_mol_K": -135.2, "ωB97M-V_reaction_free_energy_at_1_bar_kJ_mol": {"100 °C": 263.6, "200 °C": 276.5, "300 °C": 289.0, "400 °C": 301.2}, "paths": [{"whole_spin": "singlet", "tries": 192, "path": "The lowest found. A lower one may exist.", "stages": [{"saddle_between": "the reactants' complex and the product, by descents in DFT", "imaginary_mode_cm-1": "602i", "enthalpy_over_the_free_reactants_at_298_K_kJ_mol": {"ωB97M-V": 215.1, "PW6B95-D3(BJ)": 201.5, "PBE0-D3(BJ)": 196.3, "r²SCAN-D4": 196.3, "CCSD(T)": 181.2, "range": "33.9 kJ/mol, 17% of their mean size", "signs": "agree"}, "of_which_zero_point_kJ_mol": -0.4, "entropy_at_298_K_J_mol_K": -139.4, "parting": ["C–H 1.68 Å, order 0.14"], "forming": ["Mo–C 2.21 Å, order 0.91", "Mo–H 1.61 Å, order 0.72"], "charge_on_the_first_reactants_atoms_e": 0.06, "structure_Å": "Mo 0.00 0.00 0.00; I 2.62 0.36 0.31; I 0.37 -1.67 1.95; I -1.60 -1.61 -1.21; I -1.50 1.78 0.96; C 0.57 0.48 -2.08; H 1.37 1.21 -2.29; H 0.63 1.34 -0.64; H 0.87 -0.49 -2.50; H -0.37 0.80 -2.56"}]}, {"whole_spin": "triplet", "tries": 240, "path": "None was found, which doesn't show that the reaction is slow."}], "rates": {"whole_spin": "singlet", "caution": "Some of these results are doubtful; see the notes after them.", "°C": [100, 200, 300, 400], "log10_rate_constant_cm3_per_molecule_and_s": {"ωB97M-V": [-43.9, -37.3, -32.9, -29.8], "PW6B95-D3(BJ)": [-41.8, -35.6, -31.6, -28.7], "PBE0-D3(BJ)": [-41.1, -35.1, -31.1, -28.3], "r²SCAN-D4": [-41.1, -35.0, -31.1, -28.2], "CCSD(T)": [-39.0, -33.4, -29.7, -27.1], "range": [4.9, 3.9, 3.2, 2.7]}, "ωB97M-V_log10_chance_per_collision": [-34.6, -28.1, -23.7, -20.7], "ωB97M-V_limited_at_300_°C_by": "a saddle", "ωB97M-V_tunnelling_factor_at_the_highest_saddle": [1.1, 1.0, 1.0, 1.0], "notes_on_the_results": {"caution": ["The triplet path has no rate, and may lie lower, so the real rate may be far higher than the one given."]}}, "doubts": ["A single product has to lose its energy in collisions, so at a reactor's low pressure the rate can be far lower, or the product may fall apart in another way.", "Some of these results are doubtful; see the notes after them."], "notes_on_the_results": {"doubts": ["The rate is the singlet path's, which the reactants in their lowest spins can reach only by a change of spin. That crossing wasn't calculated, and can make it far slower.", "The triplet path has no rate, and may lie lower, so the real rate may be far higher than the one given."]}, "run_times": ["search over shapes, conformers and spins, with the learned potential OrbMol-v2, 3 runs (5 to 10 atoms): 9 to 25 s each on 4 vCPUs (AMD EPYC, Intel Xeon).", "ωB97X-D3(BJ) relaxations and vibrations, and single points in four functionals, in PySCF (5 atoms): 7,653 s on 16 vCPUs (AMD EPYC).", "ωB97X-D3(BJ) relaxations and vibrations, and single points in four functionals, in PySCF (5 atoms): 15 s on 4 vCPUs (AMD EPYC).", "ωB97X-D3(BJ) relaxations and vibrations, and single points in four functionals, in PySCF (10 atoms): 3,413 s on 8 vCPUs (AMD EPYC).", "search for a reaction's path, with the learned potential OrbMol-v2, 4 runs (10 atoms): 187 to 478 s each on 16 vCPUs (AMD EPYC).", "ωB97X-D3(BJ) saddle search and vibrations, and single points in four functionals, in PySCF (10 atoms): 2,848 s on 8 vCPUs (AMD EPYC).", "CCSD(T) in a triple-zeta basis, and MP2 in that and a quadruple-zeta one, in PySCF, 3 runs (5 to 10 atoms): 4,157 to 5,067 s each on 32 vCPUs (AMD EPYC).", "CCSD(T) in a triple-zeta basis, and MP2 in that and a quadruple-zeta one, in PySCF (5 atoms): 7 s on 4 vCPUs (AMD EPYC)."]}